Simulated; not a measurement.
{"material": "Pn-3m Cu₂O(110) on Cmc2₁ BaMgF₄(010)", "family": "junctions of semiconductors and insulators", "design": {"substrate": "BaMgF4", "film": "Cu2O", "fit": 1}, "method": "One abrupt interface between two stoichiometric slabs in vacuum, at 0 K, with the film strained to the substrate. Indices are on the axes of each space group's standard setting. Each crystal was relaxed beforehand in r²SCAN+rVV10 in VASP. The learned potential PET-MAD ranked its faces and endings, and with D3 chose the arrangement, and but for magnetic metals and some other magnets set the film's thinning and inner displacements and each slab's far face, which DFT holds as they are. r²SCAN+rVV10 in our DFT code (PAW, 480 eV, dipole correction) relaxed up to 6 Å on each side of the interface, and the same atoms of each slab alone, for up to three pairs of endings. The values are those of the pair with the highest work of separation less the cost of its two cuts, which is the potential's less what the bare slabs gain in DFT. That pair's bare film is then compared, by its shape, with a table, made once beforehand, of the substrates that this library's calculations relaxed for the same cut of its face. Here the most like of them lies clearly above the lowest in a cell that tiles this one, of those with no more paired anions. So the film is also started from that lowest slab, strained to fit, and relaxed and run in the same way as the search's. It ends 0.19 J/m² lower, so the work of separation, the film's bare levels and the dipole are that film's. The field that carries the film's band edges to the interface in the joined cell is still fitted with the search's own film. Band edges are those of the unstrained bulk crystals in HSE06, plus any spin–orbit shift, lined up by the atoms' potentials in each slab's middle, and followed to the interface along any field there. The spin–orbit shifts of BaMgF₄ and Cu₂O are from r²SCAN in VASP.", "check_against_measurements": {"summary": "The valence offsets were compared with published measurements on 103 pairs, whatever face was measured, and the conduction offsets on 40, many of them derived from measured gaps. They were 0.91 and 0.93 eV off (root mean square). Half of the valence offsets were within 0.38 eV, but 19 missed by over 1 eV, and the worst by 3.9 eV. Sorted afterwards, those with a face that is said to be made neutral by a partly filled plane, or with a warning of a field, did no better than predicting no change, and those with a gap of over 6 eV were about 1.2 eV off. The work and the dipole are unchecked. About a fifth of the library was added after this comparison: most of its magnets, ordered alloys and semimetals, every crystal of over 24 atoms, and those with Pr, Nd or a noble gas.", "properties": {"valence offset": {"bar": "missed, with a mean error in a change of 0.92 eV, against a bar of 0.35 and 1.76 for predicting no change", "least_change_taken_as_resolved": "0.95 eV"}, "conduction offset": {"bar": "missed, with a mean error in a change of 0.70 eV, against a bar of 0.35 and 1.42 for predicting no change", "least_change_taken_as_resolved": "0.95 eV"}}}, "known_limit": "Our DFT code often warns that a k-mesh, which is shifted off Γ, lacks the crystal's symmetry. For 107 bulk crystals with that warning, the HSE06 gaps were within 0.1 eV of VASP's. Its effect on the slabs is untested.", "warnings": ["Nothing tests how far the two crystals would react in time, or whether this interface could be grown. Other faces, endings or oxygen contents can give very different values."], "caution": "Some of these results are doubtful; see the notes after them.", "substrate": {"formula": "BaMgF4", "space_group": "Cmc2_1", "lattice_lengths_A": [4.108, 14.245, 5.765], "face": "(010)", "cells_in_the_ending": 1, "outer_planes_before_relaxing": "F, F at 0.4 Å, Ba at 0.7 Å, MgF at 1.6 Å", "on_the_relaxed_bare_face": "each element's outermost atom lies at a depth of 0.0 Å for F, 0.9 Å for Ba and 1.4 Å for Mg", "hse06_gap_eV": 9.46, "r2scan_rvv10_gap_without_spin_orbit_coupling_eV": 8.11, "spin_orbit_coupling_included": true, "bare_ionisation_energy_eV": 10.08, "bare_electron_affinity_eV": 0.62}, "film": {"formula": "Cu2O", "space_group": "Pn-3m", "lattice_lengths_A": [4.24, 4.24, 4.24], "face": "(110)", "cells_in_the_ending": 1, "outer_planes_before_relaxing": "Cu, Cu₂O₂ at 1.5 Å, Cu₂ at 3.0 Å (the cut goes through a plane of Cu₂, and leaves it partly filled, with Cu)", "on_the_relaxed_bare_face": "each element's outermost atom lies at a depth of 0.0 Å for Cu and 0.5 Å for O", "note": "The lattice lengths are the unstrained crystal's, and the bare levels the strained film's.", "hse06_gap_eV": 1.95, "r2scan_rvv10_gap_without_spin_orbit_coupling_eV": 0.79, "spin_orbit_coupling_included": true, "bare_ionisation_energy_eV": 5.34, "bare_electron_affinity_eV": 3.39}, "fit": "1 cell of Cu₂O(110) on 1 of BaMgF₄(010), with [001] along [100], in 23.7 Å² and 84 atoms; the film is strained by −3.1% and −3.9% in the plane and +5.7% along its normal", "values": {"valence_offset_eV": 5.09, "conduction_offset_eV": -2.42, "work_of_separation_J_per_m2": null, "shortest_distance_across_A": 1.93, "interface_dipole_eV": 0.35, "alignment": "straddling (type I), with the lower conduction edge in Cu₂O and the higher valence edge in Cu₂O"}, "standard_errors": {}, "definitions": {"valence_offset_eV": "The film's valence edge less the substrate's.", "conduction_offset_eV": "The film's conduction edge less the substrate's.", "work_of_separation_J_per_m2": "The energy to part the interface into two relaxed slabs, with the film still strained.", "shortest_distance_across_A": "The shortest distance between an atom of the substrate and one of the film.", "interface_dipole_eV": "How far joining raises the film's levels against the substrate's, from where a common vacuum level puts them."}, "search": ["BaMgF₄ ends, before relaxing and in one cell of its face, in F, F at 0.4 Å, Ba at 0.7 Å, MgF at 1.6 Å", "Cu₂O ends, before relaxing and in one cell of its face, in Cu, Cu₂O₂ at 1.5 Å, Cu₂ at 3.0 Å (the cut goes through a plane of Cu₂, and leaves it partly filled, with Cu)"], "other_endings": [], "bonding": "shortest distance across 1.93 Å (Cu–F, the film's atom first); contacts within 1.17 times their covalent radii and 0.7 Å of both atoms' shortest: Cu–F 4.2 per nm² at 1.93 Å, O–Ba 4.2 per nm² at 2.94 Å", "structure": {"cell_A": [[4.108, 0.0, 0.0], [0.0, 5.765, 0.0], [0.0, 0.0, 60.48]], "symbols": "F F Ba Mg F F F F Mg Ba F F F F Ba Mg F F F F Mg Ba F F F F Ba Mg F F F F Mg Ba F F Cu Cu Cu O O Cu Cu Cu Cu O O Cu Cu Cu Cu O O Cu Cu Cu Cu O O Cu Cu Cu Cu O O Cu Cu Cu Cu O O Cu Cu Cu Cu O O Cu Cu Cu Cu O O Cu", "substrate_atoms": 36, "positions_from_the_learned_potential_A": [[2.05, 4.31, 7.66], [2.05, 1.43, 8.04], [4.11, 2.89, 8.52], [2.06, 5.61, 9.1], [4.11, 5.57, 9.27], [2.05, 3.89, 10.18], [2.05, 0.96, 10.73], [0.0, 2.66, 11.56], [2.06, 2.69, 11.7], [0.0, 5.75, 12.53], [2.05, 4.2, 12.89], [2.05, 1.51, 13.26], [0.0, 4.4, 14.78], [4.11, 1.32, 15.15], [2.05, 2.87, 15.51], [0.0, 5.57, 16.33], [2.05, 5.54, 16.46], [0.0, 3.82, 17.26], [0.0, 0.94, 17.9], [2.05, 2.66, 18.7], [0.0, 2.69, 18.83], [2.05, 5.75, 19.66], [0.0, 4.2, 20.01], [4.11, 1.51, 20.38], [2.05, 4.4, 21.9], [2.05, 1.32, 22.27], [4.11, 2.89, 22.55], [2.05, 5.57, 23.47], [0.0, 5.55, 23.63], [2.05, 3.78, 24.37], [2.05, 0.87, 25.13], [4.1, 2.62, 25.93], [2.06, 2.68, 25.93], [0.0, 5.69, 26.87], [2.06, 4.24, 27.05], [1.97, 1.64, 27.59], [1.36, 5.49, 52.82], [2.81, 3.94, 51.84], [2.81, 1.28, 51.83], [3.78, 5.49, 52.01], [1.6, 2.61, 52.0], [0.66, 2.61, 50.45], [0.5, 5.49, 50.34], [2.7, 1.16, 48.85], [2.7, 4.06, 48.84], [3.82, 2.61, 48.85], [1.56, 5.49, 48.84], [0.63, 5.49, 47.27], [0.63, 2.6, 47.27], [2.69, 4.04, 45.69], [2.69, 1.17, 45.69], [3.81, 5.49, 45.69], [1.56, 2.6, 45.69], [0.63, 2.6, 44.11], [0.63, 5.49, 44.1], [2.69, 1.16, 42.52], [2.69, 4.05, 42.52], [3.81, 2.6, 42.52], [1.56, 5.49, 42.52], [0.63, 5.49, 40.94], [0.63, 2.6, 40.94], [2.69, 4.04, 39.35], [2.69, 1.17, 39.35], [3.81, 5.49, 39.35], [1.56, 2.6, 39.35], [0.63, 2.6, 37.77], [0.63, 5.49, 37.77], [2.69, 1.16, 36.18], [2.69, 4.05, 36.18], [3.81, 2.6, 36.18], [1.56, 5.49, 36.18], [0.63, 5.49, 34.6], [0.63, 2.6, 34.6], [2.69, 4.05, 33.05], [2.68, 1.16, 33.04], [3.81, 5.49, 33.02], [1.56, 2.61, 33.04], [0.47, 2.63, 31.56], [0.44, 5.45, 31.33], [2.47, 1.03, 30.22], [2.4, 4.08, 30.04], [3.5, 2.59, 30.07], [1.27, 5.47, 29.69], [0.83, 2.39, 28.94]], "relaxed_positions_A": [[2.05, 4.31, 7.66], [2.05, 1.43, 8.04], [4.11, 2.89, 8.52], [2.06, 5.61, 9.1], [4.11, 5.57, 9.27], [2.05, 3.89, 10.18], [2.05, 0.96, 10.73], [0.0, 2.66, 11.56], [2.06, 2.69, 11.7], [0.0, 5.75, 12.53], [2.05, 4.2, 12.89], [2.05, 1.51, 13.26], [0.0, 4.4, 14.78], [4.11, 1.32, 15.15], [2.05, 2.87, 15.51], [0.0, 5.57, 16.33], [2.05, 5.54, 16.46], [0.0, 3.82, 17.26], [0.0, 0.94, 17.9], [2.05, 2.66, 18.7], [0.0, 2.69, 18.83], [2.05, 5.75, 19.66], [0.0, 4.2, 20.01], [4.11, 1.51, 20.38], [2.05, 4.4, 21.9], [2.05, 1.32, 22.27], [4.11, 2.88, 22.6], [2.05, 5.57, 23.49], [-0.0, 5.54, 23.58], [2.05, 3.74, 24.32], [2.05, 0.86, 25.14], [4.1, 2.61, 25.9], [2.06, 2.68, 25.91], [0.0, 5.72, 27.03], [2.06, 4.27, 26.99], [1.99, 1.69, 27.6], [1.35, 5.49, 52.84], [2.8, 3.94, 51.86], [2.8, 1.28, 51.85], [3.77, 5.49, 52.03], [1.6, 2.61, 52.02], [0.65, 2.61, 50.47], [0.49, 5.49, 50.36], [2.7, 1.16, 48.87], [2.7, 4.07, 48.86], [3.82, 2.61, 48.88], [1.56, 5.5, 48.86], [0.62, 5.49, 47.29], [0.63, 2.61, 47.29], [2.68, 4.05, 45.71], [2.68, 1.17, 45.71], [3.8, 5.49, 45.71], [1.56, 2.61, 45.71], [0.62, 2.61, 44.13], [0.63, 5.49, 44.13], [2.68, 1.16, 42.54], [2.68, 4.05, 42.54], [3.8, 2.61, 42.54], [1.56, 5.49, 42.54], [0.62, 5.49, 40.96], [0.63, 2.61, 40.96], [2.68, 4.05, 39.37], [2.68, 1.17, 39.37], [3.8, 5.49, 39.37], [1.56, 2.61, 39.37], [0.62, 2.61, 37.79], [0.63, 5.49, 37.79], [2.68, 1.16, 36.21], [2.68, 4.05, 36.2], [3.8, 2.61, 36.2], [1.56, 5.49, 36.21], [0.62, 5.49, 34.62], [0.63, 2.61, 34.62], [2.69, 4.06, 33.07], [2.69, 1.16, 33.04], [3.82, 5.49, 33.03], [1.57, 2.61, 33.05], [0.47, 2.64, 31.58], [0.45, 5.48, 31.32], [2.47, 1.06, 30.24], [2.4, 4.11, 30.04], [3.5, 2.63, 30.08], [1.27, 5.5, 29.67], [0.83, 2.44, 28.96]], "largest_force_eV_per_A": 0.063}, "notes_on_the_results": {"warnings": ["Cu₂O's bare levels, and so the dipole, are those of its partly filled plane, and may be far from a real surface's. So may the line-up, where the crystals hardly bond.", "Alone, the slab of Cu₂O has rearranged, moving an atom of Cu by 1.8 Å. Its bare levels are that slab's, and the work is measured against it.", "The joined cell is the search's own, and wasn't started again from the lower bare film, so it may not be the lowest. A lower one would have a higher work, and could have another line-up and dipole.", "The comparison with measurements had each search's own bare slabs and joined cell, so it doesn't test a work that is found this way."], "why_null": "Values of work_of_separation_J_per_m2 that aren't known to be sound are left out."}, "run_times": ["structure search with the learned potential PET-MAD and D3 (84 atoms): 164 s on 16 vCPUs (AMD EPYC).", "r²SCAN+rVV10 potentials and edges of a bulk crystal in our DFT code, 2 runs (6 to 12 atoms): 6 s each on 16 vCPUs (AMD EPYC).", "HSE06 band edges of a bulk crystal in our DFT code, 2 runs (6 to 12 atoms): 9 to 13 s each on 16 vCPUs (AMD EPYC).", "r²SCAN+rVV10 relaxation of a slab in our DFT code, 3 runs (36 to 84 atoms): 68 to 220 s each on 16 vCPUs (AMD EPYC, Intel Xeon).", "r²SCAN+rVV10 single point of a slab in our DFT code, 3 runs (36 to 84 atoms): 29 to 153 s each on 16 vCPUs (Intel Xeon).", "r²SCAN+rVV10 relaxation of the film that starts from the table's slab in our DFT code (48 atoms): 187 s on 16 vCPUs (Intel Xeon).", "r²SCAN+rVV10 single point of the film that starts from the table's slab in our DFT code (48 atoms): 57 s on 16 vCPUs (Intel Xeon).", "HSE06 band edges of BaMgF₄, at listed points and over the zone, in our DFT code (12 atoms): 27 s on 16 vCPUs (AMD EPYC).", "HSE06 band edges of Cu₂O, at listed points and over the zone, in our DFT code (6 atoms): 9 s on 16 vCPUs (AMD EPYC)."]}